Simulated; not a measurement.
{"formula": "La8Sn3Bi3", "space_group": "C2", "property": "magnetic ground state among collinear orders", "method": {"name": "r²SCAN+rVV10", "program": "dft", "known_error": "On metals with no moment on V to Ni or in an f shell in our tests, it told rightly whether a magnet has a net moment or is an antiferromagnet in 4 of 7, gave moments to 7 of 18 that have no magnetic order, and made weak magnets' moments several times too large. Its competing phases and elements may have used any of our builds. Put on one zero, their energies agreed within 0.13 meV per atom in nine of ten, but about one magnetic run in fifty ended in another state."}, "notes": ["The moments are spins alone, and a site's is that within a sphere whose radius is about 0.4 of its atom's shortest bond.", "A label such as La1 counts that element's sites, in the structure's order.", "The values with spin–orbit coupling rest on a further run, with no atom moved and the spins started along c. All the others leave it out.", "The polarisation is averaged over about 0.1 eV."], "caution": "Some of these results are doubtful; see the notes after them.", "values": {"magnetic_order": "ferromagnetic", "kind_of_order_is_decided_in_this_method": false, "net_moment_μB_per_formula_unit": 2.49, "magnetisation_T": 0.061, "site_moments_μB": {"La1": 0.13, "La2": 0.15, "La3": 0.14, "La4": 0.13, "Sn1": -0.04, "Sn2": -0.04}, "spin_polarisation_at_fermi_level_percent": 36, "with_spin_orbit": {"net_spin_moment_μB_per_formula_unit": 0.99}, "without_it_on_the_same_k_points": {"net_spin_moment_μB_per_formula_unit": 0.51}, "list_of_orders": [{"order": "parallel spins", "energy_meV_per_magnetic_atom": 0}, {"order": "no moments", "energy_meV_per_magnetic_atom": 4.2}]}, "structure": {"cell": {"a": 13.877, "b": 9.807, "c": 9.807, "beta": 134.87}, "sites": [["La", "4c", 0.0733, 0, 0.7581], ["La", "4c", 0.0732, 0.6401, 0.8942], ["La", "4c", 0.1738, 0.247, 0.2414], ["La", "4c", 0.1796, 0.3884, 0.6124], ["Sn", "2a", 0, 0.9412, 0], ["Sn", "4c", 0.124, 0.32, 0.8741], ["Bi", "2b", 0, 0.6961, 0.5], ["Bi", "4c", 0.2495, 0.0675, 0.623]], "relaxed_in": "r²SCAN+rVV10", "starting_structure": "a guess, made by putting other elements into another crystal's structure, and relaxing or resizing it with learned potentials"}, "ground_state": {"method": "r²SCAN+rVV10", "program": "dft", "energy_above_hull_meV_per_atom": 5}, "notes_on_the_results": {"notes": ["By their coarse meshes of k-points, the list's energies can be several meV off.", "The magnetic order is undecided, since the lowest states are too close to rank with confidence. One of them has no moments, and the values are for another. DFT often gives a metal weak moments that the real one lacks, so this one's may not be real.", "This is the lowest state found from seven collinear starts. The list's distances and energies, per La, are from rougher runs with fewer k-points, on the structure relaxed from parallel spins. With the full k-points, and relaxed only where that promised a gain, the best other state lies 3.9 meV per La higher.", "It isn't a half-metal: the minority spin has a gap of 0.06 eV, but the Fermi level lies 0.25 eV above it.", "Its states at the Fermi level have no value with spin–orbit coupling, since the ground state and the further runs with it and without it don't all have the same net moment, which may or may not be the coupling's doing."]}}